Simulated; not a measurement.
{"property": "energy of slip along a plane", "host": "Al", "host_structure": "fcc", "slip": "slip by 1/6[1 1 -2] on (1 1 1)", "condition": "+3% of normal strain", "series": ["The slip by 1/6[1 1 -2] on (1 1 1) in fcc Al, by normal strain"], "definition": "It's the generalised stacking-fault energy: the excess over the perfect crystal, for each unit of area, as the crystal above a plane slips on that below. Its highest value is the unstable fault energy, and isn't a dislocation's Peierls barrier. On the straight path the atoms and the cell relax only along the normal. No atom relaxes along the vector, and the plane keeps its smallest cell, so a lower route may exist. The strain lies along the normal, with the plane's lattice held. Every functional's energy is at r²SCAN's constant normal stress, and counts the work done against that, which is most of the strain's effect, so their agreement on it says little.", "method": "r²SCAN in our DFT code, with plane waves and PAW, in a leaning periodic cell of 9 atoms with no vacuum, and one slip plane in its 21 Å. The learned potential PET-MAD mapped 77 shifts, up to 0.6 Å to either side of the straight path, in the unstrained neutral crystal. It found no route over 4% lower, and r²SCAN's top fell by under 2% when it was shaken and freed sideways. The plane waves faded out smoothly about a cutoff of 300 eV, with Gaussian smearing of 0.2 eV, and energies are taken to zero width. It was relaxed on 23×23×3 k-points, and its energy is on 43×43×6. Our DFT code's search for lower electronic states ran on each final structure, and included magnetic ones. PBEsol, RPBE and LDA repeated the highest points and the end as single points on r²SCAN's structures, at 300, 300 and 300 eV. The structures were scaled by 1.005 for PBEsol, 1.018 for RPBE and 0.997 for LDA, which brings the pure host to that functional's own volume. As one of a random few per cent, r²SCAN's single points were repeated in VASP 6.6.1, at 520 eV and from our DFT code's moments, on the coarser mesh and with our DFT code's change to the finer one added. There is no spin–orbit coupling, and no vibration or temperature. Neighbours are listed out to 3.45 Å, or to 1.22 times the nearest one's distance if that is more.", "known_errors": "The energy of slip hasn't been checked against measurements. Cells half as long again moved six curves' tops by 0.3% on average. A search on a wider grid, with about four times the points, found no lower unbroken path for any of 20 curves drawn at random. The effect of strain or of carriers hasn't been checked against measurements.", "geometry_r2SCAN": {"vector_in_the_printed_cells_ang": [1.412, 0.816, 0.0], "its_length_ang": 1.631, "gap_between_the_atomic_planes_ang": 2.376}, "straight_path": {"highest_energy_mJ_per_m2": {"r2SCAN": 179, "PBEsol": 131, "RPBE": 116, "LDA": 132, "r2SCAN in VASP": 181}, "agreement": "The methods agree on the sign. They span 65, or 44% of their mean size.", "its_share_of_the_vector": 0.63, "steepest_slope_r2SCAN_GPa": 2.76, "curve_r2SCAN": {"share_of_the_vector": [0.1, 0.2, 0.3, 0.4, 0.5, 0.6, 0.63, 0.7, 0.8, 0.9, 1.0], "energy_mJ_per_m2": [16.3, 54.7, 99.4, 139, 166, 178, 179, 175, 161, 143, 135], "restoring_stress_GPa": [1.85, 2.74, 2.68, 2.11, 1.24, 0.27, -0.01, -0.58, -1.07, -0.94, 0.0], "expansion_along_the_normal_ang": [0.01, 0.02, 0.05, 0.07, 0.08, 0.08, 0.08, 0.07, 0.06, 0.04, 0.04], "shortest_distance_across_the_plane_ang": ["Al–Al 2.85", "Al–Al 2.83", "Al–Al 2.83", "Al–Al 2.83", "Al–Al 2.84", "Al–Al 2.84", "Al–Al 2.84", "Al–Al 2.85", "Al–Al 2.86", "Al–Al 2.87", "Al–Al 2.91"]}, "at_the_highest_point_r2SCAN": {"on_the_coarser_mesh_mJ_per_m2": 178, "nearest_inequivalent_atoms": [{"element": "Al", "height_ang": -3.61, "neighbours_ang": "6 Al at 2.825, 3 Al at 2.877, 3 Al at 2.887", "bader_charge_e": 0.01}, {"element": "Al", "height_ang": -1.23, "neighbours_ang": "6 Al at 2.825, 2 Al at 2.842, 3 Al at 2.887, 1 Al at 3.321", "bader_charge_e": -0.01}], "cell_ang": [[2.825, 0.0, 0.0], [1.412, 2.446, 0.0], [0.89, 0.514, 21.459]], "atoms_ang": ["Al 1.412 0.815 1.143", "Al 2.825 1.631 3.518", "Al 4.237 2.446 5.887", "Al 1.412 0.815 8.270", "Al 3.715 2.145 10.727", "Al 0.890 0.514 13.110", "Al 2.302 1.329 15.479", "Al 3.715 2.145 17.854", "Al 0.890 0.514 20.228"]}}, "energy_at_the_straight_path's_end_mJ_per_m2": {"r2SCAN": 135, "PBEsol": 103, "RPBE": 94.5, "LDA": 107, "r2SCAN in VASP": 136}, "perfect_crystal_r2SCAN": {"space_group": "Fm-3m (225)", "unstrained_cell_to_which_the_indices_refer": {"a_ang": 3.995, "b_ang": 3.995, "c_ang": 3.995, "alpha": 90.0, "beta": 90.0, "gamma": 90.0}, "bulk_modulus_at_fixed_shape_and_sites_GPa": 92, "stress_xx_yy_zz_GPa_tension_positive": [1.7, 1.7, 4.0], "atoms": [{"element": "Al", "neighbours_ang": "6 Al at 2.825, 6 Al at 2.882", "bader_charge_e": 0.0}]}, "run_times": ["r²SCAN relaxation of the perfect crystal, in our DFT code (1 atoms): 9 s on 8 vCPUs (AMD EPYC).", "a search of paths of slip on the learned potential PET-MAD (6 atoms): 17 s on 16 vCPUs (Intel Xeon).", "r²SCAN single points of the perfect crystal, in our DFT code (9 atoms): 41 s on 8 vCPUs (AMD EPYC).", "r²SCAN relaxations and single points along a slip, in our DFT code, 3 runs (9 atoms): 54 to 471 s each on 16 vCPUs (AMD EPYC).", "PBEsol search for the perfect crystal's volume, in our DFT code (1 atoms): 4 s on 8 vCPUs (AMD EPYC).", "PBEsol single points on r²SCAN's structures, in our DFT code (9 atoms): 51 s on 16 vCPUs (AMD EPYC).", "RPBE search for the perfect crystal's volume, in our DFT code (1 atoms): 5 s on 8 vCPUs (AMD EPYC).", "RPBE single points on r²SCAN's structures, in our DFT code (9 atoms): 51 s on 16 vCPUs (AMD EPYC).", "LDA search for the perfect crystal's volume, in our DFT code (1 atoms): 4 s on 8 vCPUs (AMD EPYC).", "LDA single points on r²SCAN's structures, in our DFT code (9 atoms): 51 s on 16 vCPUs (AMD EPYC)."]}